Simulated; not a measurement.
{"formula": "TiPd5Cu2", "space_group": "I4/mmm", "property": "orbital make-up of the electronic states", "method": {"name": "r²SCAN, with Löwdin's projections of the states", "program": "our DFT code", "known_error": "In our tests on 61 crystals, our DFT code and VASP agreed within 0.05 eV on a centre and 1 point on a share nine times in ten, but another choice of orbitals often changes a share by 10 to 60% of itself, and typically moves a centre by 0.1 eV, or by 0.3 for an early metal's d and 0.7 for a metal's p."}, "notes": ["Our DFT code projects the states on free atoms' orbitals, made orthogonal by Löwdin's method, and our own script averages over energy, so counts and shares are approximate.", "A shell's centre is the mean energy of the middle 80% of its filled states, over all its element's atoms, and its marks are the means around their 10% and 90% points. Its count includes its share of the bonds, so a formally empty shell has one too.", "Energies are from the Fermi level, and states are counted down to −12 eV, or −17 for Ti 3d. A shell may have gaps between its marks, so its centre is a mean and needn't be a level. Weight in a distant band can pull a mark far out, and the centre too.", "Densities of states are of both spins, and are converged to about 5%, except beside narrow peaks and in dips. Those at the Fermi level are averaged over about 0.1 eV, so beside a steep edge they take in its tail.", "The rest of the states lies in shells that aren't named, such as most elements' outer s, or in no orbital, as between the atoms. Most metals' empty p shells aren't projected on, so their neighbours' counts and shares take in part of that weight."], "values": {"filled_shells": {"Ti 3d": {"electrons_per_atom": 2.6, "centre_eV": -2.77, "lower_mark_eV": -5.1, "upper_mark_eV": -0.6}, "Pd 4d": {"electrons_per_atom": 9.3, "centre_eV": -3.19, "lower_mark_eV": -5.1, "upper_mark_eV": -1.1}, "Cu 3d": {"electrons_per_atom": 9.8, "centre_eV": -2.36, "lower_mark_eV": -4.1, "upper_mark_eV": -1.2}}, "states_at_the_fermi_level_per_eV_per_atom": 0.28, "mean_states_per_eV_per_atom_in_ranges_from_the_fermi_level": {"−1.5 to 0 eV": 1.06, "−0.3 to 0 eV": 0.13, "0 to 0.3 eV": 0.45, "0 to 1.5 eV": 0.77}, "shares_at_the_fermi_level_percent": {"Ti 3d": 36, "Pd 4d": 23, "Cu 3d": 9, "the rest": 32}, "states_at_the_fermi_level_per_eV_per_atom_of_its_element": {"Ti 3d": 0.81, "Pd 4d": 0.1, "Cu 3d": 0.097}}, "structure": {"cell": {"a": 3.971, "c": 14.224}, "sites": [["Ti", "2a", 0, 0, 0], ["Pd", "2b", 0, 0, 0.5], ["Pd", "8g", 0, 0.5, 0.1308], ["Cu", "4e", 0, 0, 0.2506]], "relaxed_in": "r²SCAN", "starting_structure": "a guess, made by putting other elements into a known structure and scaling its cell"}, "ground_state": {"method": "r²SCAN", "program": "our DFT code", "energy_above_hull_meV_per_atom": 0, "magnetic_order": "none"}, "notes_on_the_results": {"notes": ["Within 1.5 eV of the Fermi level the density of states, per eV and atom and averaged over about 0.1 eV, is highest (2.40) at the lower end of that range. Within 1.5 eV of the Fermi level it is lowest (0.12) at −0.15 eV."]}, "run_times": {"this_property": ["Our DFT code, r²SCAN single point with density of states (8 atoms, 9×9×9 k-mesh, 17×17×17 k-mesh for the density of states): 20 s on 16 vCPUs (AMD EPYC)."]}}